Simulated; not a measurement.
{"material": "P4/mmm PdHg(111) on F-43m ErNiSb(110)", "family": "metals on semiconductors and insulators", "design": {"substrate": "ErNiSb", "film": "PdHg", "fit": 1}, "method": "One abrupt interface between two stoichiometric slabs in vacuum, at 0 K, with the film strained to the substrate. Indices are on the axes of each space group's standard setting. Each crystal was relaxed beforehand in r²SCAN+rVV10 in VASP. The learned potential PET-MAD ranked its faces and endings, and with D3 chose the arrangement, and but for magnetic metals and some other magnets set the film's thinning and inner displacements and each slab's far face, which DFT holds as they are. r²SCAN+rVV10 in our DFT code (PAW, 480 eV, dipole correction) relaxed up to 6 Å on each side of the interface, and the same atoms of each slab alone, for up to three pairs of endings. The values are those of the pair with the highest work of separation less the cost of its two cuts, which is the potential's less what the bare slabs gain in DFT. Band edges are those of the unstrained bulk crystals in HSE06, plus any spin–orbit shift from r²SCAN in VASP, lined up by the atoms' potentials in each slab's middle, and followed to the interface along any field there.", "check_against_measurements": {"summary": "The barriers were compared with published measurements on 249 pairs, whatever face was measured and with a pair's two barriers related by its measured gap, and were 0.45 eV off for electrons and 0.53 for holes (root mean square), with the largest misses on wide gaps. Their differences between two substrates under one metal beat predicting none, though for electrons only narrowly without the gaps of over 5 eV, but those between two metals on one substrate didn't: they were 0.44 eV off against 0.38, though 70% of those measured at 0.2 eV or more had the right sign. The works were compared with those of 62 pairs, mostly from liquid drops on ceramics or glass and then raised by 28% (the median by which the solid metals' calculated surface energies exceed their liquids' measured surface tensions), and were 0.76 J/m² too high on average, most of all on nitrides, SiC and diamond, and their differences were worse than predicting none (1.04 against 0.54 J/m²). The dipole is unchecked. Where two metals' barriers were calculated to differ by 0.65 eV or more, the measured difference was typically a third of that, so a ranking of metals is the calculation's, and may not hold in real contacts. The 25 electron barriers that were calculated at 0.6 eV or less, with 1.5 eV or more for holes, were 0.5 eV too low on average. About a fifth of the library was added after this comparison: most of its magnets, ordered alloys and semimetals, every crystal of over 24 atoms, and those with Pr, Nd or a noble gas. Eleven electron barriers with those metals, seven of them Cr's, were then 0.77 eV off, or 0.43 without Cr on BN, which was 2.2 eV too low. Three more were stopped unfinished.", "properties": {"electron barrier": {"bar": "missed, with an error in a change of substrate of 0.63 eV, against a bar of 0.40 and 1.31 for predicting no change", "least_change_taken_as_resolved": "0.65 eV"}, "hole barrier": {"bar": "missed, with an error in a change of substrate of 0.80 eV, against a bar of 0.40 and 1.71 for predicting no change", "least_change_taken_as_resolved": "0.8 eV"}}, "failed": {"a barrier's change between two metals on one substrate": "an error of 0.44 eV, against a bar of 0.40 and 0.38 for predicting no change", "work of separation": "an error in a change of 1.04 J/m², against a bar of 0.45 and 0.54 for predicting no change"}}, "known_limit": "Against measurements of liquid metals on crystals with a gap, this method's works of separation did worse than predicting no change. They are those of ideal, clean faces, and can be many times the measured ones, above all on diamond, SiC and nitrides. Where our DFT code holds a lanthanide's 4f shell in the core, it uses pslibrary's PAW files with an added f projector. That projector was set by agreement with VASP, so a repeat in VASP isn't wholly independent.", "warnings": ["The 4f electrons of Er are held in the core, as for a trivalent atom, by pslibrary's PAW files with an added f projector that was set by agreement with VASP.", "Nothing tests how far the two crystals would react in time, or whether this interface could be grown. Other faces, endings or oxygen contents can give very different values."], "substrate": {"formula": "ErNiSb", "space_group": "F-43m", "lattice_lengths_A": [6.252, 6.252, 6.252], "face": "(110)", "cells_in_the_ending": 1, "outer_planes_before_relaxing": "ErNiSb, ErNiSb at 2.2 Å", "on_the_relaxed_bare_face": "each element's outermost atom lies at a depth of 0.0 Å for Sb, 0.1 Å for Er and 0.3 Å for Ni", "hse06_gap_eV": 0.4, "r2scan_rvv10_gap_without_spin_orbit_coupling_eV": 0.38, "spin_orbit_coupling_included": true, "bare_ionisation_energy_eV": 3.89, "bare_electron_affinity_eV": 3.49}, "film": {"formula": "PdHg", "space_group": "P4/mmm", "lattice_lengths_A": [3.03, 3.03, 3.791], "face": "(111)", "cells_in_the_ending": 1, "outer_planes_before_relaxing": "Pd, Hg at 0.9 Å, Pd at 1.9 Å, Hg at 2.8 Å", "on_the_relaxed_bare_face": "each element's outermost atom lies at a depth of 0.0 Å for Pd and 0.4 Å for Hg", "note": "The lattice lengths are the unstrained crystal's, and the bare levels the strained film's.", "bare_work_function_eV": 4.59}, "fit": "3 cells of PdHg(111) on 2 of ErNiSb(110), with [1-21] along [1-1-2], in 55.3 Å² and 102 atoms; the film is strained by +1.5% and −2.7% in the plane and +1.2% along its normal", "values": {"electron_barrier_eV": 0.27, "hole_barrier_eV": 0.13, "work_of_separation_J_per_m2": 2.27, "shortest_distance_across_A": 2.57, "interface_dipole_eV": 0.82}, "standard_errors": {}, "definitions": {"electron_barrier_eV": "The substrate's conduction edge less the Fermi level.", "hole_barrier_eV": "The Fermi level less the substrate's valence edge.", "work_of_separation_J_per_m2": "The energy to part the interface into two relaxed slabs, with the film still strained.", "shortest_distance_across_A": "The shortest distance between an atom of the substrate and one of the film.", "interface_dipole_eV": "How far joining raises the film's levels against the substrate's, from where a common vacuum level puts them."}, "search": ["the learned potential PET-MAD, with D3's dispersion, relaxed 32 placings of 2 pairs of endings, and has a work of separation of 2.19 J/m² for this one", "ErNiSb ends, before relaxing and in one cell of its face, in ErNiSb, ErNiSb at 2.2 Å", "PdHg ends, before relaxing and in one cell of its face, in Pd, Hg at 0.9 Å, Pd at 1.9 Å, Hg at 2.8 Å", "PdHg's (111) is (201) on the fcc-like axes that are often used for it", "the potential has no spin, and was given Y in place of Er"], "other_endings": ["in the same DFT with PdHg ending in Hg, Pd at 0.9 Å, Hg at 1.9 Å, Pd at 2.8 Å, which ranks 0.37 J/m² behind: electron barrier 0.23 eV, hole barrier 0.17 eV, dipole +0.61 eV and work of separation 1.89 J/m², with a bare work function of 4.34 eV for PdHg and Hg–Ni nearest across (its joined cell's furthest atom, of Pd, moved 0.39 Å)"], "bonding": "shortest distance across 2.57 Å (Pd–Sb, the film's atom first); contacts within 1.17 times their covalent radii and 0.7 Å of both atoms' shortest: Pd–Sb 5.4 per nm² at 2.57–2.72 Å, Pd–Er 5.4 per nm² at 2.65–3.37 Å, Pd–Ni 3.6 per nm² at 2.66–2.77 Å, Hg–Ni 1.8 per nm² at 2.67 Å, Hg–Er 5.4 per nm² at 3.08–3.29 Å, Hg–Sb 1.8 per nm² at 3.13 Å", "structure": {"cell_A": [[4.421, 6.252, 0.0], [-4.421, 6.252, 0.0], [0.0, 0.0, 48.0]], "symbols": "Er Ni Sb Er Ni Sb Er Ni Sb Er Ni Sb Er Ni Sb Er Ni Sb Er Ni Sb Er Ni Sb Er Ni Sb Er Ni Sb Er Ni Sb Er Ni Sb Er Ni Sb Er Ni Sb Er Ni Sb Er Ni Sb Er Ni Sb Er Ni Sb Er Ni Sb Er Ni Sb Hg Pd Hg Pd Hg Pd Hg Pd Hg Pd Hg Pd Hg Pd Hg Pd Hg Pd Hg Pd Hg Pd Hg Pd Hg Pd Hg Pd Hg Pd Hg Pd Hg Pd Hg Pd Hg Pd Hg Pd Hg Pd", "substrate_atoms": 60, "positions_from_the_learned_potential_A": [[2.21, 3.18, 6.94], [-0.0, 1.49, 7.14], [-2.21, 6.31, 6.89], [0.0, 0.0, 9.21], [2.21, 4.66, 9.21], [-0.0, 3.14, 9.19], [-2.21, 9.38, 11.45], [0.0, 1.56, 11.45], [-2.21, 6.25, 11.45], [0.0, 6.25, 13.66], [2.21, 4.69, 13.66], [0.0, 3.13, 13.66], [2.21, 3.13, 15.87], [0.0, 1.56, 15.87], [-2.21, 6.25, 15.87], [0.0, 0.0, 18.08], [2.21, 4.69, 18.08], [0.0, 3.13, 18.08], [-2.21, 9.38, 20.3], [0.0, 1.56, 20.3], [-2.21, 6.25, 20.3], [-4.42, 6.25, 22.56], [2.21, 4.69, 22.52], [-0.0, 3.12, 22.51], [2.17, 3.12, 24.73], [-0.01, 1.51, 24.78], [-2.17, 6.27, 24.83], [4.39, 6.27, 27.07], [2.17, 4.61, 26.92], [0.01, 3.2, 27.02], [-2.21, 3.18, 6.94], [-0.0, 7.75, 7.14], [2.21, 6.31, 6.89], [0.0, 6.25, 9.21], [-2.21, 4.66, 9.21], [-0.0, 9.39, 9.19], [-2.21, 3.13, 11.45], [0.0, 7.81, 11.45], [2.21, 6.25, 11.45], [0.0, 12.5, 13.66], [-2.21, 4.69, 13.66], [0.0, 9.38, 13.66], [-2.21, 3.13, 15.87], [0.0, 7.81, 15.87], [2.21, 6.25, 15.87], [0.0, 6.25, 18.08], [-2.21, 4.69, 18.08], [0.0, 9.38, 18.08], [-2.21, 3.13, 20.3], [0.0, 7.81, 20.3], [2.21, 6.25, 20.3], [0.0, 6.25, 22.53], [-2.21, 4.69, 22.52], [0.0, 9.37, 22.53], [-2.16, 3.14, 24.73], [0.01, 7.81, 24.76], [2.17, 6.26, 24.82], [0.01, 6.49, 27.25], [-2.18, 4.71, 26.93], [0.04, 9.53, 26.76], [0.03, 5.16, 41.11], [1.47, 7.25, 39.96], [3.15, 5.16, 39.22], [0.35, 5.16, 38.19], [2.05, 7.25, 37.24], [-0.72, 11.42, 36.32], [0.94, 5.16, 35.4], [2.61, 7.25, 34.46], [-0.15, 7.22, 33.51], [1.54, 5.2, 32.54], [3.08, 7.35, 31.66], [0.18, 7.14, 30.58], [2.05, 5.46, 29.47], [-1.33, 9.24, 28.94], [0.03, 0.99, 41.11], [1.47, 3.08, 39.96], [-1.27, 7.25, 39.22], [0.35, 1.0, 38.19], [2.05, 3.08, 37.24], [-0.72, 7.25, 36.32], [-3.48, 7.25, 35.4], [-1.81, 9.33, 34.46], [-0.12, 3.08, 33.51], [-2.9, 7.22, 32.56], [-1.2, 9.3, 31.7], [0.74, 3.1, 30.8], [-2.49, 6.88, 29.44], [-0.75, 4.65, 29.15], [0.03, 9.33, 41.11], [-2.95, 5.16, 39.96], [-1.27, 3.08, 39.22], [0.35, 9.33, 38.19], [-2.37, 5.16, 37.24], [-0.72, 3.08, 36.32], [0.94, 9.33, 35.4], [-1.81, 5.16, 34.46], [-0.16, 11.44, 33.54], [1.46, 9.34, 32.58], [-1.31, 5.08, 31.72], [0.21, 11.49, 30.75], [1.44, 9.34, 29.52], [-0.7, 1.62, 29.1]], "relaxed_positions_A": [[2.21, 3.18, 6.94], [-0.0, 1.49, 7.14], [-2.21, 6.31, 6.89], [0.0, 0.0, 9.21], [2.21, 4.66, 9.21], [-0.0, 3.14, 9.19], [-2.21, 9.38, 11.45], [0.0, 1.56, 11.45], [-2.21, 6.25, 11.45], [0.0, 6.25, 13.66], [2.21, 4.69, 13.66], [0.0, 3.13, 13.66], [2.21, 3.13, 15.87], [0.0, 1.56, 15.87], [-2.21, 6.25, 15.87], [0.0, 0.0, 18.08], [2.21, 4.69, 18.08], [0.0, 3.13, 18.08], [-2.21, 9.38, 20.3], [0.0, 1.56, 20.3], [-2.21, 6.25, 20.3], [-4.42, 6.25, 22.53], [2.21, 4.7, 22.51], [0.0, 3.12, 22.48], [2.18, 3.12, 24.7], [-0.01, 1.52, 24.71], [-2.17, 6.28, 24.76], [4.41, 6.27, 26.98], [2.21, 4.61, 26.87], [-0.0, 3.2, 26.91], [-2.21, 3.18, 6.94], [-0.0, 7.75, 7.14], [2.21, 6.31, 6.89], [0.0, 6.25, 9.21], [-2.21, 4.66, 9.21], [-0.0, 9.39, 9.19], [-2.21, 3.13, 11.45], [0.0, 7.81, 11.45], [2.21, 6.25, 11.45], [0.0, 12.5, 13.66], [-2.21, 4.69, 13.66], [0.0, 9.38, 13.66], [-2.21, 3.13, 15.87], [0.0, 7.81, 15.87], [2.21, 6.25, 15.87], [0.0, 6.25, 18.08], [-2.21, 4.69, 18.08], [0.0, 9.38, 18.08], [-2.21, 3.13, 20.3], [0.0, 7.81, 20.3], [2.21, 6.25, 20.3], [0.0, 6.26, 22.51], [-2.2, 4.7, 22.5], [0.0, 9.37, 22.5], [-2.16, 3.14, 24.68], [0.02, 7.82, 24.72], [2.17, 6.25, 24.77], [0.01, 6.47, 27.17], [-2.18, 4.76, 26.85], [0.06, 9.53, 26.69], [-0.03, 5.15, 40.99], [1.41, 7.24, 39.84], [3.09, 5.16, 39.1], [0.29, 5.16, 38.06], [1.99, 7.24, 37.12], [-0.78, 11.41, 36.2], [0.87, 5.16, 35.28], [2.55, 7.24, 34.33], [-0.21, 7.21, 33.39], [1.47, 5.19, 32.41], [3.05, 7.35, 31.56], [0.16, 7.14, 30.47], [2.05, 5.45, 29.4], [-1.25, 9.22, 28.88], [-0.03, 0.99, 40.99], [1.41, 3.07, 39.84], [-1.34, 7.24, 39.1], [0.29, 0.99, 38.06], [1.99, 3.07, 37.12], [-0.78, 7.24, 36.2], [-3.55, 7.24, 35.28], [-1.87, 9.32, 34.33], [-0.18, 3.07, 33.4], [-2.96, 7.2, 32.46], [-1.24, 9.29, 31.61], [0.71, 3.07, 30.72], [-2.48, 6.84, 29.3], [-0.69, 4.63, 29.05], [-0.03, 9.32, 40.99], [-3.01, 5.16, 39.84], [-1.34, 3.07, 39.1], [0.29, 9.32, 38.06], [-2.43, 5.16, 37.12], [-0.78, 3.07, 36.2], [0.87, 9.32, 35.28], [-1.87, 5.16, 34.33], [-0.23, 11.43, 33.42], [1.41, 9.33, 32.47], [-1.37, 5.07, 31.59], [0.2, 11.49, 30.64], [1.49, 9.34, 29.47], [-0.68, 1.58, 29.0]], "largest_force_eV_per_A": 0.026}, "run_times": ["structure search with the learned potential PET-MAD and D3 (102 atoms): 174 s on 16 vCPUs (Intel Xeon).", "r²SCAN+rVV10 potentials and edges of a bulk crystal in our DFT code (3 atoms): 5 s on 16 vCPUs (AMD EPYC).", "HSE06 band edges of a bulk crystal in our DFT code (3 atoms): 26 s on 16 vCPUs (AMD EPYC).", "r²SCAN+rVV10 relaxation of a slab in our DFT code, 5 runs (42 to 102 atoms): 57 to 446 s each on 16 vCPUs (Intel Xeon).", "r²SCAN+rVV10 single point of a slab in our DFT code, 2 runs (102 atoms): 349 to 442 s each on 60 vCPUs (Intel Xeon).", "r²SCAN+rVV10 single point of a slab in our DFT code, 3 runs (42 to 60 atoms): 136 to 221 s each on 16 vCPUs (Intel Xeon)."]}